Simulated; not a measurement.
{"property": "energy of a planar fault in a random alloy", "host": "Ru", "host_structure": "hcp", "alloy": "Ru(1−x)Re(x) at x = 0.25", "fault": "midpoint of the slip by 1/3[1 -1 0 0] on (0 0 0 1)", "series": ["The midpoint of the slip by 1/3[1 -1 0 0] on (0 0 0 1) in hcp Ru(1−x)Re(x)"], "definition": "The energy is the excess over the same cell before it slips, for each unit of area. The midpoint lies at or near the top of the slip's barrier. It's the mean over six planes, each slipped in turn, with no atoms changing places, and so with no segregation. The alloy is taken as random, in the host's structure, and needn't be stable so.", "method": "r²SCAN, with plane waves and PAW, in a leaning periodic cell of 72 atoms with no vacuum, and one fault in its 13 Å. The cell is a special quasirandom one of our own making, with as many guests in each plane, annealed so that their pairs, and the changes in those on slipping, are near a random alloy's. Its volume and c/a and atoms were relaxed. After each slip the atoms and the cell's height relaxed again, with each atomic plane's centre held sideways. The plane waves faded out smoothly about a cutoff of 450 eV, with Gaussian smearing of 0.2 eV, and energies are taken to zero width. It was relaxed on 3×3×2 k-points, and its energy is on 6×6×4. The DFT code's search for lower electronic states ran on each final structure, on the coarser mesh, and included magnetic ones. PBEsol and RPBE repeated every slip as single points on r²SCAN's structures, at 360 and 360 eV. The structures were scaled by 0.996 for PBEsol and 1.011 for RPBE, which brings the pure host to that functional's own volume. There is no spin–orbit coupling, and no vibration or temperature. r²SCAN took 3 such cells, from different seeds, and the energy is their mean. The other methods took the first alone, and add r²SCAN's change from that to the mean. The details below are the first's.", "known_errors": "The energy of slip hasn't been checked against measurements. Denser k-meshes moved three metallic alloys' energies by about 2 mJ/m² or less, which is up to a third of a small one. Six pure metals in this short cell were within 3 mJ/m² of their own records, which is 16% for Ag. Dilute cells from different seeds can be alike, and then understate the error. ", "fault_energy_mJ_per_m2": {"r2SCAN": 982, "PBEsol": 1009, "RPBE": 892}, "agreement": "The methods agree on the sign. They span 117, or 12% of their mean size.", "by_cell_r2SCAN_mJ_per_m2": [979, 982, 986], "by_slip_mJ_per_m2": {"r2SCAN": [1017, 969, 970, 997, 940, 982], "PBEsol": [1041, 998, 996, 1022, 969, 1008], "RPBE": [921, 879, 881, 904, 855, 890]}, "standard_deviation_of_single_slips_r2SCAN_mJ_per_m2": 26.1, "at_the_fault_r2SCAN": {"on_the_coarser_mesh_mJ_per_m2": 1039, "expansion_along_the_normal_ang": 0.11, "bonds_across_a_plane": {"Re–Re": {"count": 1.5, "mean_ang": 2.662}, "Re–Ru": {"count": 9.0, "mean_ang": 2.667}, "Ru–Ru": {"count": 13.5, "mean_ang": 2.69}}}, "before_the_slip_r2SCAN": {"a_ang": 2.723, "c_ang": 4.292, "a_over_the_host's": 1.007, "bonds_in_the_cell": {"Re–Re": {"count": 27.0, "mean_ang": 2.701}, "Re–Ru": {"count": 162.0, "mean_ang": 2.691}, "Ru–Ru": {"count": 243.0, "mean_ang": 2.691}}, "mean_bader_charges_e": {"Re": 0.25, "Ru": -0.08}, "cell_ang": [[8.17, -4.717, 0.0], [0.0, 9.433, 0.0], [0.0, 0.0, 12.877]], "atoms_ang": ["Re 1.351 0.782 1.081", "Re 2.705 3.149 1.054", "Ru 4.087 0.779 1.074", "Re 5.459 3.128 1.079", "Ru 6.817 0.778 1.059", "Ru -0.006 7.863 1.070", "Ru 1.366 5.515 1.086", "Ru 2.730 -1.572 1.069", "Ru 4.089 5.509 1.061", "Ru 5.441 -1.570 1.073", "Ru 6.799 -3.928 1.070", "Ru -0.001 3.145 1.073", "Ru 2.721 1.567 3.224", "Re 4.085 3.944 3.217", "Re 5.460 1.550 3.215", "Ru 6.815 3.934 3.228", "Ru -0.006 6.293 3.214", "Ru 1.357 -0.781 3.228", "Ru 2.735 6.276 3.224", "Ru 4.083 -0.788 3.214", "Ru 5.444 -3.148 3.219", "Ru 6.809 -0.776 3.226", "Ru -0.001 1.572 3.207", "Re 1.350 3.942 3.221", "Ru 1.354 0.796 5.372", "Ru 2.721 3.148 5.359", "Ru 4.087 0.780 5.374", "Re 5.443 3.127 5.368", "Ru 6.815 0.786 5.372", "Re 0.007 7.860 5.358", "Re 1.374 5.504 5.365", "Ru 2.725 -1.579 5.363", "Ru 4.094 5.518 5.375", "Ru 5.448 -1.574 5.363", "Ru 6.807 -3.926 5.366", "Ru -0.016 3.142 5.363", "Re 2.725 1.576 7.495", "Ru 4.088 3.926 7.517", "Ru 5.460 1.571 7.505", "Ru 6.813 3.930 7.499", "Ru 0.009 6.291 7.515", "Re 1.355 -0.788 7.507", "Ru 2.724 6.280 7.513", "Re 4.085 -0.792 7.514", "Ru 5.448 -3.140 7.515", "Ru 6.804 -0.781 7.512", "Ru -0.008 1.581 7.518", "Ru 1.353 3.931 7.508", "Re 1.348 0.791 9.670", "Re 2.702 3.148 9.672", "Ru 4.100 0.785 9.646", "Ru 5.459 3.132 9.658", "Ru 6.814 0.784 9.664", "Ru -0.008 7.863 9.649", "Ru 1.374 5.504 9.663", "Ru 2.733 -1.567 9.661", "Re 4.083 5.511 9.643", "Ru 5.438 -1.575 9.666", "Ru 6.803 -3.936 9.662", "Ru -0.008 3.147 9.654", "Ru 2.717 1.568 11.795", "Ru 4.096 3.921 11.804", "Ru 5.461 1.567 11.816", "Ru 6.808 3.935 11.800", "Ru 0.003 6.291 11.800", "Ru 1.358 -0.800 11.810", "Ru 2.731 6.292 11.797", "Re 4.076 -0.783 11.809", "Re 5.435 -3.147 11.819", "Ru 6.812 -0.783 11.800", "Re -0.004 1.585 11.807", "Ru 1.350 3.937 11.811"]}, "run_times": ["r²SCAN relaxation of the perfect crystal, in the DFT code (2 atoms): 19 s on 8 vCPUs (AMD EPYC).", "r²SCAN relaxation and single point of the perfect alloy, in the DFT code, 3 runs (72 atoms): 548 to 774 s each on 16 vCPUs (AMD EPYC).", "r²SCAN relaxation and single point of the alloy, slipped on one plane, in the DFT code, 18 runs (72 atoms): 592 to 915 s each on 16 vCPUs (AMD EPYC).", "PBEsol search for the perfect crystal's volume, in the DFT code (2 atoms): 7 s on 8 vCPUs (AMD EPYC).", "PBEsol single points on r²SCAN's structures, in the DFT code, 7 runs (72 atoms): 200 to 231 s each on 16 vCPUs (AMD EPYC).", "RPBE search for the perfect crystal's volume, in the DFT code (2 atoms): 9 s on 8 vCPUs (AMD EPYC).", "RPBE single points on r²SCAN's structures, in the DFT code, 7 runs (72 atoms): 210 to 228 s each on 16 vCPUs (AMD EPYC)."]}